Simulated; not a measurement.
{"formula": "LaWO4F", "space_group": "C2/m", "property": "elastic stiffness", "method": {"name": "r²SCAN, from the stresses under strains of about 1% with the atoms relaxed, at 0 K", "program": "dft", "known_error": "In our tests of r²SCAN on semiconductors and insulators without moments, the bulk modulus was typically 6% from the measured one (167 crystals), and the shear modulus 4%, mostly too high (57)."}, "notes": ["The constants are the independent ones, in Voigt's notation, with x along a and y in the plane of a and b.", "The first three moduli are a polycrystal's, as Hill's means of Reuss's and Voigt's bounds, and they give the sound speeds and the Debye temperature. The hydrostatic bulk modulus is a single crystal's, in the limit of zero pressure. The minimum conductivity is Cahill's estimate of what vibrations alone would carry in the same solid fully disordered, at high temperature, and isn't the crystal's.", "An elastically stable crystal can still have unstable vibrations.", "The values leave out spin–orbit coupling.", "The remaining notes are on the crystal's structure and ground state.", "In a wide-gap oxide of Ti, V, Nb, Ta, Mo or W, the gap in r²SCAN is typically 0 to 15% below the measured edge of absorption, by our tests."], "caution": "Some of these results are doubtful; see the notes after them.", "values": {"bulk_modulus_GPa": 64.5, "shear_modulus_GPa": 17.1, "young_modulus_GPa": 47.2, "poisson_ratio": 0.38, "elastically_stable": true, "elastic_constants_GPa": {"C11": 98.9, "C12": 29.7, "C13": 63.6, "C22": 136, "C23": 25.8, "C33": 113, "C44": 9.3, "C55": 22.6, "C66": 5.0, "C15": 13.3, "C25": -2.2, "C35": 1.4, "C46": -0.2}, "density_g_per_cm3": 5.13, "hydrostatic_bulk_modulus_GPa": 63.9, "bulk_modulus_bounds_GPa": [63.9, 65.1], "shear_modulus_bounds_GPa": [11.6, 22.6], "universal_anisotropy_index": 4.8, "bulk_over_shear_modulus": 3.77, "young_moduli_along_x_y_z_GPa": [54.0, 125, 69.3], "linear_compressibilities_along_x_y_z_per_TPa": [6.39, 5.11, 4.14], "longitudinal_sound_speed_km_per_s": 4.13, "transverse_sound_speed_km_per_s": 1.83, "mean_sound_speed_km_per_s": 2.06, "debye_temperature_K": 231, "minimum_lattice_thermal_conductivity_W_per_m_K": 0.61}, "structure": {"cell": {"a": 9.993, "b": 7.692, "c": 7.184, "beta": 107.9}, "sites": [["La", "4i", 0.2053, 0, 0.1124], ["W", "4i", 0.3501, 0, 0.7254], ["F", "4i", 0.0139, 0, 0.826], ["O", "4i", 0.2674, 0, 0.4708], ["O", "4i", 0.4656, 0, 0.2216], ["O", "8j", 0.2039, 0.3187, 0.1583]], "relaxed_in": "r²SCAN", "starting_structure": "a guess, made by putting other elements into a known structure and scaling its cell"}, "ground_state": {"method": "r²SCAN", "program": "dft", "energy_above_hull_meV_per_atom": 39, "magnetic_order": "none"}, "notes_on_the_results": {"notes": ["The crystal is so anisotropic that its polycrystal's shear modulus, and what follows from that, is only a rough guide.", "The remaining notes are on the crystal's structure and ground state.", "The crystal's relaxation moved far from the starting structure."]}, "run_times": {"this_property": ["r²SCAN relaxation in a fixed cell for the elastic constants, 9 runs (14 atoms, 75 k-points): from 9 s (4 steps) to 22 s (7 steps) on 16 vCPUs (AMD EPYC), summing to 2.6 min."]}}